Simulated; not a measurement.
{"property": "how strain changes a point defect's energies", "host": "zinc-blende AlAs", "formula": "AlAs", "defect": "Al on a site of As", "symbol": "Al_As", "method": "Plane-wave PAW DFT, in a supercell of 256 sites with one k-point away from Γ, Gaussian smearing of 0.01 eV and no symmetry, at 0 K and without vibrations, dispersion or spin–orbit coupling. Each charge starts from its own lowest site, structure and spin, which a search of many sites, rebonded shapes and random moves had found in r²SCAN and HSE06, without strain. HSE06 relaxed the atoms to 0.005 eV/Å without strain, and to 0.01 at each strain of the series. DD-r²SCAN and r²SCAN each moved the atoms again, without strain. Each method has its own lattice and elastic constants, and its cutoff's middle is 390 eV in HSE06, 450 eV in DD-r²SCAN and 450 eV in r²SCAN. DD-r²SCAN is a dielectric-dependent global hybrid on r²SCAN, whose 12.1% of exact exchange is the inverse of r²SCAN's optical permittivity. G₀W₀ gives only the slope of the host's gap, on r²SCAN's orbitals and lattice and among 6×6×6 k-points. Each relaxed cell was searched for lower electronic states, with an open shell's net spin held. A strained one starts from the unstrained structure and magnetic order, so another form may come lower under strain. Dipoles come from the stress less the perfect supercell's, averaged over the defect's own symmetry. Charged formation energies have Kumagai and Oba's correction, with r²SCAN's static permittivity and its slope in the strain. Their dipoles take the band edge's own slope, in place of the program's estimated offset.", "known_error": "Against measurements, and as a share of their mean size, HSE06 missed the volumes of 12 dopants in Si, Ge, GaAs and diamond by 20% on average, the pressure shifts of 16 levels in Si, Ge, GaAs and InP by 19%, and the traceless dipoles of 6 defects in Si and diamond by 26%, with every clear sign right. Most of those levels' shifts are largely the band's own. No other host was checked, and so no oxide or nitride.", "definitions": "Strain and stress are positive in tension. The conventional cell's a lies along x and its b in the plane of x and y, and tensors are listed as xx, yy, zz, yz, xz and xy. The elastic dipole is minus the formation energy's slope in the strain, with the atoms' chemical potentials fixed. The relaxation volume is that energy's slope in the pressure, where 1 Å³ is 6.24 meV/GPa. It's the crystal's change of volume at a fixed number of sites. An atom's listed neighbours are only its nearest, and may leave out bonds that are over about a tenth longer. A charged defect's values depend on where its electrons go, and have the Fermi level tied to the valence band's top unless they name the conduction band. Where a strain splits either edge, dipoles and slopes take its mean, while the series takes the highest valence state and the lowest conduction one. Under biaxial strain the crystal is a film on the named plane with a free face, and under uniaxial stress a bar along the named direction with free sides, both by linear elasticity. Planes or directions that are alike in HSE06 are listed apart where another method tells them apart. They may be alike only by chance. Otherwise that method's state has less symmetry, or a slight distortion was averaged away in HSE06, and then which of them is singled out is arbitrary. Slopes are for the printed orientation under each equivalent plane or direction. The series takes at each sign the one that lowers the energy most, as if the defect could turn. Each charge is oriented and turned by itself, so the difference of two charges' printed slopes needn't be a level's.", "notes": ["By the search it can also take the charge -2 and +4, at which it wasn't strained.", "In r²SCAN the dipole of the charge 0 has other axes than in HSE06, so that state has turned or taken another distortion.", "At a biaxial strain of -1% in HSE06, the charge 0 may have changed its form, as its energy is 18 meV lower than the stresses account for."], "host_crystal": {"space_group": "F-43m", "a_b_c_Å": {"HSE06": [5.683, 5.683, 5.683], "DD-r²SCAN": [5.668, 5.668, 5.668], "r²SCAN": [5.679, 5.679, 5.679]}, "volume_per_atom_Å3": {"HSE06": 22.94, "DD-r²SCAN": 22.76, "r²SCAN": 22.89}, "bulk_modulus_GPa": {"HSE06": 76, "DD-r²SCAN": 78, "r²SCAN": 76}, "elastic_constants_in_HSE06_GPa": {"C11": 116, "C12": 55, "C44": 57}, "band_gap_eV": {"HSE06": 2.09, "DD-r²SCAN": 2.34, "r²SCAN": 1.81}, "gap_under_pressure_meV_per_GPa": {"HSE06": -21.4, "DD-r²SCAN": -18.2, "r²SCAN": -19.6, "G₀W₀": -13.2}, "dipole_to_add_per_unit_charge_for_the_conduction_band_in_HSE06_eV": [-1.6, -1.6, -1.6, 0.0, 0.0, 0.0]}, "states": [{"charge": 1, "net_spin_μB": 3, "structure_in_HSE06": {"point_group_within_0.04_Å": "-43m", "in_words": "One Al has 4 Al at 2.67 Å, and lies on a site of As, which in the perfect crystal has 4 neighbours at a mean 2.46 Å. The largest moments, in μB, are 0.89 on Al, 0.24 on Al, 0.24 on Al and 0.24 on Al.", "nearest_atoms_Å": ["Al 0.00 0.00 0.00", "Al -1.54 -1.54 1.54", "Al 1.54 1.54 1.54", "Al 1.54 -1.54 -1.54", "Al -1.54 1.54 -1.54"]}, "Bader_charges_and_volumes_in_HSE06": "Al -0.50 e and 32.0 Å³; the perfect host's Al +2.07 e and 7.4 Å³; the perfect host's As -2.07 e and 38.5 Å³", "elastic_dipole_eV": {"HSE06": [5.1, 5.1, 5.1, 0.0, 0.0, 0.0], "DD-r²SCAN": [5.3, 5.3, 5.3, 0.0, 0.0, 0.0], "r²SCAN": [5.1, 5.1, 5.1, 0.0, 0.0, 0.0]}, "relaxation_volume_Å3": {"HSE06": 10.9, "DD-r²SCAN": 10.9, "r²SCAN": 10.8}, "relaxation_volume_with_the_Fermi_level_at_the_conduction_band_Å3": {"HSE06": 7.5, "DD-r²SCAN": 8.0, "r²SCAN": 7.6}, "slopes_of_the_formation_energy": {"meV_per_%_of_biaxial_strain": {"(0 0 1), (0 1 0), (1 0 0)": {"HSE06": -54, "DD-r²SCAN": -56, "r²SCAN": -54}}, "meV_per_%_of_strain_under_uniaxial_stress": {"[1 1 0], [1 -1 0], [1 0 -1], [0 1 1], [0 1 -1], [1 0 1]": {"HSE06": -26, "DD-r²SCAN": -27, "r²SCAN": -26}}}}, {"charge": 0, "net_spin_μB": 2, "structure_in_HSE06": {"point_group_within_0.04_Å": "mm2", "in_words": "One Al has 4 Al at 2.52 to 2.66 Å, and lies on a site of As, which in the perfect crystal has 4 neighbours at a mean 2.46 Å. The largest moments, in μB, are 0.57 on Al, 0.26 on Al and 0.26 on Al.", "nearest_atoms_Å": ["Al 0.00 0.00 0.00", "Al -1.52 -1.52 1.31", "Al 1.52 1.52 1.31", "Al 1.51 -1.51 -1.59", "Al -1.50 1.51 -1.59"]}, "elastic_dipole_eV": {"HSE06": [5.5, 5.5, 3.6, 0.0, 0.0, 2.9], "DD-r²SCAN": [5.8, 5.8, 3.8, 0.0, 0.0, 3.0], "r²SCAN": [3.0, 7.7, 3.0, 0.0, 0.0, 0.0]}, "relaxation_volume_Å3": {"HSE06": 10.3, "DD-r²SCAN": 10.5, "r²SCAN": 9.7}, "slopes_of_the_formation_energy": {"meV_per_%_of_biaxial_strain": {"(0 0 1)": {"HSE06": -76, "DD-r²SCAN": -79, "r²SCAN": -79}, "(0 1 0)": {"HSE06": -39, "DD-r²SCAN": -41, "r²SCAN": 13}, "(1 0 0)": {"HSE06": -39, "DD-r²SCAN": -41, "r²SCAN": -79}}, "meV_per_%_of_strain_under_uniaxial_stress": {"[1 1 0]": {"HSE06": -67, "DD-r²SCAN": -69, "r²SCAN": -39}, "[1 -1 0]": {"HSE06": -7, "DD-r²SCAN": -8, "r²SCAN": -39}, "[1 0 -1], [1 0 1]": {"HSE06": -19, "DD-r²SCAN": -20, "r²SCAN": 6}, "[0 1 1], [0 1 -1]": {"HSE06": -19, "DD-r²SCAN": -20, "r²SCAN": -39}}}}, {"charge": -1, "net_spin_μB": 1, "structure_in_HSE06": {"point_group_within_0.04_Å": "mm2", "in_words": "One Al has 4 Al at 2.46 to 2.55 Å, and lies on a site of As, which in the perfect crystal has 4 neighbours at a mean 2.46 Å. The largest moments, in μB, are 0.28 on Al, 0.16 on Al and 0.16 on Al.", "nearest_atoms_Å": ["Al 0.00 0.00 0.00", "Al -1.46 -1.46 1.34", "Al 1.46 1.46 1.34", "Al 1.37 -1.37 -1.66", "Al -1.37 1.37 -1.66"]}, "elastic_dipole_eV": {"HSE06": [4.1, 4.1, 6.8, 0.0, 0.0, 3.8], "DD-r²SCAN": [4.4, 4.4, 7.1, 0.0, 0.0, 3.9], "r²SCAN": [6.4, 2.5, 6.4, 0.0, 0.0, 0.0]}, "relaxation_volume_Å3": {"HSE06": 10.6, "DD-r²SCAN": 10.9, "r²SCAN": 10.8}, "relaxation_volume_with_the_Fermi_level_at_the_conduction_band_Å3": {"HSE06": 14.1, "DD-r²SCAN": 13.8, "r²SCAN": 13.9}, "slopes_of_the_formation_energy": {"meV_per_%_of_biaxial_strain": {"(0 0 1)": {"HSE06": -18, "DD-r²SCAN": -21, "r²SCAN": -28}, "(0 1 0)": {"HSE06": -70, "DD-r²SCAN": -73, "r²SCAN": -104}, "(1 0 0)": {"HSE06": -70, "DD-r²SCAN": -73, "r²SCAN": -28}}, "meV_per_%_of_strain_under_uniaxial_stress": {"[1 1 0]": {"HSE06": -48, "DD-r²SCAN": -50, "r²SCAN": -14}, "[1 -1 0]": {"HSE06": 31, "DD-r²SCAN": 29, "r²SCAN": -14}, "[1 0 -1], [1 0 1]": {"HSE06": -34, "DD-r²SCAN": -36, "r²SCAN": -51}, "[0 1 1], [0 1 -1]": {"HSE06": -34, "DD-r²SCAN": -36, "r²SCAN": -14}}}}], "levels": [{"transition": "(+1/0)", "above_the_valence_band_eV": {"HSE06": 0.75, "DD-r²SCAN": 0.84, "r²SCAN": 0.54}, "growth_of_its_distance_from_the_valence_band_meV_per_GPa": {"HSE06": -4, "DD-r²SCAN": -2, "r²SCAN": -7}, "growth_of_its_distance_from_the_conduction_band_meV_per_GPa": {"HSE06": -18, "DD-r²SCAN": -16, "r²SCAN": -13}}, {"transition": "(0/-1)", "above_the_valence_band_eV": {"HSE06": 1.16, "DD-r²SCAN": 1.29, "r²SCAN": 0.98}, "growth_of_its_distance_from_the_valence_band_meV_per_GPa": {"HSE06": 2, "DD-r²SCAN": 3, "r²SCAN": 7}, "growth_of_its_distance_from_the_conduction_band_meV_per_GPa": {"HSE06": -23, "DD-r²SCAN": -21, "r²SCAN": -26}}], "agreement_of_the_methods": "Each of the defect's volumes and slopes has 3 methods. Of the 25 that aren't close to zero, they differ on the sign of 3 (the biaxial slope for the charge 0 on (0 1 0), the uniaxial slope for the charge 0 on [1 0 -1] and the uniaxial slope for the charge -1 on [1 -1 0]), and their range is a median 37% of the largest size. They agree on the order of the charges' volumes.", "series_in_HSE06": {"hydrostatic_pressure": {"volume_change_%": [-1.5, 0.0, 1.5], "pressure_GPa": [1.17, 0.0, -1.1], "band_gap_eV": [2.066, 2.091, 2.114], "charge_+1": {"change_in_formation_energy_meV": [77, 0, -76], "the_same_at_the_conduction_band_meV": [52, 0, -53], "mean_distance_from_Al_to_its_4_nearest_Al_Å": [2.654, 2.67, 2.688]}, "charge_0": {"change_in_formation_energy_meV": [73, 0, -73], "mean_distance_from_Al_to_its_4_nearest_Al_Å": [2.573, 2.588, 2.603]}, "charge_-1": {"change_in_formation_energy_meV": [74, 0, -77], "mean_distance_from_Al_to_its_4_nearest_Al_Å": [2.496, 2.509, 2.522]}, "(+1/0)_above_the_valence_band_eV": [0.748, 0.752, 0.755], "(0/-1)_above_the_valence_band_eV": [1.162, 1.161, 1.157]}, "biaxial_strain_on_(0 0 1)_unless_another_is_named": {"strain_%": [-2.0, -1.0, 0.0, 1.0, 2.0], "stress_GPa": [-2.53, -1.23, 0.0, 1.15, 2.24], "volume_change_per_unit_strain": 1.05, "band_gap_eV": [1.918, 2.006, 2.091, 1.98, 1.877], "rise_of_the_valence_top_beyond_its_mean_slope_meV": [76, 36, 0, 65, 129], "what_spin–orbit_coupling_would_add_to_that_rise_meV": [1, 0, 0, -27, -43], "charge_+1": {"change_in_formation_energy_meV": [163, 84, 0, 7, 3], "the_same_at_the_conduction_band_meV": [-10, -1, 0, -104, -211], "mean_distance_from_Al_to_its_4_nearest_Al_Å": [2.648, 2.659, 2.67, 2.683, 2.695]}, "charge_0": {"plane": ["(0 1 0)", "(0 1 0)", null, "(0 0 1)", "(0 0 1)"], "change_in_formation_energy_meV": [-51, -14, 0, -78, -159], "mean_distance_from_Al_to_its_4_nearest_Al_Å": [2.553, 2.565, 2.588, 2.598, 2.608]}, "charge_-1": {"plane": ["(0 0 1)", "(0 0 1)", null, "(0 1 0)", "(0 1 0)"], "change_in_formation_energy_meV": [-59, -22, 0, -155, -321], "mean_distance_from_Al_to_its_4_nearest_Al_Å": [2.49, 2.499, 2.509, 2.513, 2.521]}, "(+1/0)_above_the_valence_band_eV": [0.538, 0.654, 0.752, 0.668, 0.591], "(0/-1)_above_the_valence_band_eV": [1.153, 1.152, 1.161, 1.084, 0.998]}, "uniaxial_stress_along_[1 1 0]_unless_another_is_named": {"strain_%": [-1.0, 0.0, 1.0], "stress_GPa": [-1.19, 0.0, 1.14], "volume_change_per_unit_strain": 0.51, "band_gap_eV": [2.005, 2.091, 2.03], "rise_of_the_valence_top_beyond_its_mean_slope_meV": [62, 0, 31], "what_spin–orbit_coupling_would_add_to_that_rise_meV": [-25, 0, -3], "charge_+1": {"change_in_formation_energy_meV": [85, 0, 2], "the_same_at_the_conduction_band_meV": [-1, 0, -59], "mean_distance_from_Al_to_its_4_nearest_Al_Å": [2.665, 2.67, 2.677]}, "charge_0": {"direction": ["[1 -1 0]", null, "[1 1 0]"], "change_in_formation_energy_meV": [4, 0, -66], "mean_distance_from_Al_to_its_4_nearest_Al_Å": [2.583, 2.588, 2.592]}, "charge_-1": {"direction": ["[1 -1 0]", null, "[1 1 0]"], "change_in_formation_energy_meV": [-97, 0, -79], "mean_distance_from_Al_to_its_4_nearest_Al_Å": [2.503, 2.509, 2.513]}, "(+1/0)_above_the_valence_band_eV": [0.671, 0.752, 0.684], "(0/-1)_above_the_valence_band_eV": [1.06, 1.161, 1.147]}}, "run_times": ["HSE06 relaxation and search for lower states of the perfect supercell, in the DFT code (256 atoms): 62 s on one H200.", "HSE06 relaxation and search for lower states, in the DFT code, 4 runs (256 atoms): 56 to 134 s each on one H200.", "HSE06 relaxations and searches for lower states under strain of the perfect supercell, in the DFT code, 4 runs (256 atoms): 112 to 215 s each on one H200.", "HSE06 relaxations and searches for lower states under strain of the perfect supercell, in the DFT code (256 atoms): 128 s on one H100.", "HSE06 relaxations and searches for lower states under strain, in the DFT code, 3 runs (256 atoms): 384 to 493 s each on one H200.", "DD-r²SCAN relaxation and search for lower states of the perfect supercell, in the DFT code (256 atoms): 93 s on one H100.", "DD-r²SCAN relaxation and search for lower states, in the DFT code, 3 runs (256 atoms): 80 to 130 s each on one H200.", "r²SCAN relaxation and search for lower states of the perfect supercell, in the DFT code (256 atoms): 180 s on 32 vCPUs (AMD EPYC).", "r²SCAN relaxation and search for lower states, in the DFT code, 3 runs (256 atoms): 246 to 2,455 s each on 32 vCPUs (AMD EPYC, Intel Xeon)."]}